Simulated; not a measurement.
{"series": "The ideal strength of zinc-blende crystals in uniaxial strain normal to (1 1 1)", "what_changes": "the crystal", "about": "These values are gathered from the members' own records, and the series may have further members that aren't given here. A pair of members is compared in the methods that have both. The methods disagree on it if two put it in opposite orders, each by more than any stated margin, and it's otherwise too close to tell if one is within that margin. Signs are counted likewise. A percentage is null where the mean size is within the margin. Agreement between methods doesn't show that they're right.", "quantities": [{"quantity": "the peak stress, in GPa", "methods_and_checks": ["The ideal strength is the first peak of the true stress against the engineering strain, along a path that keeps the cell's periodicity and the symmetry that the load leaves. It is an upper bound for a crystal with no defects, and real ones usually fail far below it. Each functional followed its own path in VASP 6.6.1 (a patched build), but any value of HSE06's is an estimate from a single point. Values of this sort haven't been checked against measurements."], "members": [{"member": "zinc-blende BAs", "r2SCAN": 27.8, "PBEsol": 28.8, "RPBE": 24.6, "HSE06": 30.5}, {"member": "zinc-blende AlAs", "r2SCAN": 14.7, "PBEsol": 14.0, "RPBE": 11.8, "HSE06": 14.7}, {"member": "zinc-blende SiC", "r2SCAN": 47.7, "PBEsol": 47.4, "RPBE": 42.5, "HSE06": 50.5}, {"member": "zinc-blende GaAs", "note": "In r²SCAN the path becomes unstable at about 14.3% strain and 12.7 GPa, which is 99% of its highest stress, by a long elastic wave that runs along about (0, 0, 1) in x, y and z and moves the atoms along (0, 0, -1). Beyond that the crystal would leave this path. It may fail there, or turn into a less symmetric form that carries more, which wasn't followed.", "r2SCAN": 12.8, "PBEsol": 12.5, "RPBE": 9.39, "HSE06": 12.7}, {"member": "zinc-blende GaSb", "r2SCAN": 9.64, "PBEsol": 9.55, "RPBE": 7.02, "HSE06": 9.69}, {"member": "zinc-blende CdTe", "r2SCAN": 6.08, "PBEsol": 6.43, "RPBE": 3.96, "HSE06": 5.78}, {"member": "zinc-blende InP", "r2SCAN": 12.0, "PBEsol": 11.9, "RPBE": 9.02, "HSE06": 12.1}, {"member": "zinc-blende InAs", "r2SCAN": 9.99, "PBEsol": 9.87, "RPBE": 7.17, "HSE06": 9.95}], "agreement": {"margin": 0.2, "all methods": {"on_each_member's_sign": {"agree": 8, "disagree": 0}, "on_each_pair's_order": {"agree": 27, "disagree": 0, "too_close_to_tell": 1}}, "PBEsol against r2SCAN": {"on_each_member's_sign": {"agree": 8, "disagree": 0}, "on_each_pair's_order": {"agree": 28, "disagree": 0}, "mean_difference": -0.0325, "mean_absolute_difference_as_percent_of_the_mean_size": 2.1, "mean_absolute_difference_in_changes_between_members_as_percent_of_their_mean_size": 4.0}, "RPBE against r2SCAN": {"on_each_member's_sign": {"agree": 8, "disagree": 0}, "on_each_pair's_order": {"agree": 27, "disagree": 0, "too_close_to_tell": 1}, "mean_difference": -3.16, "mean_absolute_difference_as_percent_of_the_mean_size": 17.9, "mean_absolute_difference_in_changes_between_members_as_percent_of_their_mean_size": 6.7}, "HSE06 against r2SCAN": {"on_each_member's_sign": {"agree": 8, "disagree": 0}, "on_each_pair's_order": {"agree": 28, "disagree": 0}, "mean_difference": 0.651, "mean_absolute_difference_as_percent_of_the_mean_size": 4.3, "mean_absolute_difference_in_changes_between_members_as_percent_of_their_mean_size": 9.1}}}, {"quantity": "the strain at the peak, in per cent", "methods_and_checks": ["The ideal strength is the first peak of the true stress against the engineering strain, along a path that keeps the cell's periodicity and the symmetry that the load leaves. It is an upper bound for a crystal with no defects, and real ones usually fail far below it. Each functional followed its own path in VASP 6.6.1 (a patched build), but any value of HSE06's is an estimate from a single point. Values of this sort haven't been checked against measurements."], "members": [{"member": "zinc-blende BAs", "r2SCAN": 15.0, "PBEsol": 15.0, "RPBE": 14.2}, {"member": "zinc-blende AlAs", "r2SCAN": 16.5, "PBEsol": 18.0, "RPBE": 15.0}, {"member": "zinc-blende SiC", "r2SCAN": 15.0, "PBEsol": 15.0, "RPBE": 15.0}, {"member": "zinc-blende GaAs", "note": "In r²SCAN the path becomes unstable at about 14.3% strain and 12.7 GPa, which is 99% of its highest stress, by a long elastic wave that runs along about (0, 0, 1) in x, y and z and moves the atoms along (0, 0, -1). Beyond that the crystal would leave this path. It may fail there, or turn into a less symmetric form that carries more, which wasn't followed.", "r2SCAN": 15.0, "PBEsol": 15.0, "RPBE": 13.8}, {"member": "zinc-blende GaSb", "r2SCAN": 15.0, "PBEsol": 16.5, "RPBE": 15.0}, {"member": "zinc-blende CdTe", "r2SCAN": 13.5, "PBEsol": 14.2, "RPBE": 11.4}, {"member": "zinc-blende InP", "r2SCAN": 15.0, "PBEsol": 16.1, "RPBE": 14.2}, {"member": "zinc-blende InAs", "r2SCAN": 15.0, "PBEsol": 16.1, "RPBE": 14.0}], "agreement": {"margin": 2.0, "all methods": {"on_each_member's_sign": {"agree": 8, "disagree": 0}, "on_each_pair's_order": {"agree": 1, "disagree": 0, "too_close_to_tell": 27}}, "PBEsol against r2SCAN": {"on_each_member's_sign": {"agree": 8, "disagree": 0}, "on_each_pair's_order": {"agree": 1, "disagree": 0, "too_close_to_tell": 27}, "mean_difference": 0.738, "mean_absolute_difference_as_percent_of_the_mean_size": 4.9, "mean_absolute_difference_in_changes_between_members_as_percent_of_their_mean_size": null}, "RPBE against r2SCAN": {"on_each_member's_sign": {"agree": 8, "disagree": 0}, "on_each_pair's_order": {"agree": 1, "disagree": 0, "too_close_to_tell": 27}, "mean_difference": -0.925, "mean_absolute_difference_as_percent_of_the_mean_size": 6.2, "mean_absolute_difference_in_changes_between_members_as_percent_of_their_mean_size": null}}}]}